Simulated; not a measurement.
{"material": "P-3m1 Ag₂F(01-11) on I-42d AgGaSe₂(101)", "family": "metals on semiconductors and insulators", "design": {"substrate": "AgGaSe2", "film": "Ag2F", "fit": 1}, "method": "One abrupt interface between two stoichiometric slabs in vacuum, at 0 K, with the film strained to the substrate. Indices are on the axes of each space group's standard setting. Each crystal was relaxed beforehand in r²SCAN+rVV10 in VASP. The learned potential PET-MAD ranked its faces and endings, and with D3 chose the arrangement, and but for magnetic metals and some other magnets set the film's thinning and inner displacements and each slab's far face, which DFT holds as they are. r²SCAN+rVV10 in our DFT code (PAW, 480 eV, dipole correction) relaxed up to 6 Å on each side of the interface, and the same atoms of each slab alone, for up to three pairs of endings. The values are those of the pair with the highest work of separation less the cost of its two cuts, which is the potential's less what the bare slabs gain in DFT. Band edges are those of the unstrained bulk crystals in HSE06, plus any spin–orbit shift from r²SCAN in VASP, lined up by the atoms' potentials in each slab's middle, and followed to the interface along any field there.", "check_against_measurements": {"summary": "The barriers were compared with published measurements on 249 pairs, whatever face was measured and with a pair's two barriers related by its measured gap, and were 0.45 eV off for electrons and 0.53 for holes (root mean square), with the largest misses on wide gaps. Their differences between two substrates under one metal beat predicting none, though for electrons only narrowly without the gaps of over 5 eV, but those between two metals on one substrate didn't: they were 0.44 eV off against 0.38, though 70% of those measured at 0.2 eV or more had the right sign. The works were compared with those of 62 pairs, mostly from liquid drops on ceramics or glass and then raised by 28% (the median by which the solid metals' calculated surface energies exceed their liquids' measured surface tensions), and were 0.76 J/m² too high on average, most of all on nitrides, SiC and diamond, and their differences were worse than predicting none (1.04 against 0.54 J/m²). The dipole is unchecked. Where two metals' barriers were calculated to differ by 0.65 eV or more, the measured difference was typically a third of that, so a ranking of metals is the calculation's, and may not hold in real contacts. The 25 electron barriers that were calculated at 0.6 eV or less, with 1.5 eV or more for holes, were 0.5 eV too low on average. About a fifth of the library was added after this comparison: most of its magnets, ordered alloys and semimetals, every crystal of over 24 atoms, and those with Pr, Nd or a noble gas. Eleven electron barriers with those metals, seven of them Cr's, were then 0.77 eV off, or 0.43 without Cr on BN, which was 2.2 eV too low. Three more were stopped unfinished.", "properties": {"electron barrier": {"bar": "missed, with an error in a change of substrate of 0.63 eV, against a bar of 0.40 and 1.31 for predicting no change", "least_change_taken_as_resolved": "0.65 eV"}, "hole barrier": {"bar": "missed, with an error in a change of substrate of 0.80 eV, against a bar of 0.40 and 1.71 for predicting no change", "least_change_taken_as_resolved": "0.8 eV"}}, "failed": {"a barrier's change between two metals on one substrate": "an error of 0.44 eV, against a bar of 0.40 and 0.38 for predicting no change", "work of separation": "an error in a change of 1.04 J/m², against a bar of 0.45 and 0.54 for predicting no change"}}, "known_limit": "Against measurements of liquid metals on crystals with a gap, this method's works of separation did worse than predicting no change. They are those of ideal, clean faces, and can be many times the measured ones, above all on diamond, SiC and nitrides. Our DFT code often warns that a k-mesh, which is shifted off Γ, lacks the crystal's symmetry. For 107 bulk crystals with that warning, the HSE06 gaps were within 0.1 eV of VASP's. Its effect on the slabs is untested.", "warnings": ["Nothing tests how far the two crystals would react in time, or whether this interface could be grown. Other faces, endings or oxygen contents can give very different values."], "caution": "Some of these results are doubtful; see the notes after them.", "substrate": {"formula": "AgGaSe2", "space_group": "I-42d", "lattice_lengths_A": [5.982, 5.982, 10.955], "face": "(101)", "cells_in_the_ending": 1, "outer_planes_before_relaxing": "Se, Ga at 0.5 Å, Se at 1.2 Å, Ga at 1.8 Å", "on_the_relaxed_bare_face": "each element's outermost atom lies at a depth of 0.0 Å for Se, 1.1 Å for Ga and 3.0 Å for Ag", "hse06_gap_eV": 1.39, "r2scan_rvv10_gap_without_spin_orbit_coupling_eV": 0.83, "spin_orbit_coupling_included": true, "bare_ionisation_energy_eV": 5.99, "bare_electron_affinity_eV": 4.6}, "film": {"formula": "Ag2F", "space_group": "P-3m1", "lattice_lengths_A": [2.97, 2.97, 5.714], "face": "(01-11)", "cells_in_the_ending": 1, "outer_planes_before_relaxing": "Ag₂F, Ag₂F at 2.4 Å", "on_the_relaxed_bare_face": "each element's outermost atom lies at a depth of 0.0 Å for F and 0.1 Å for Ag", "note": "The lattice lengths are the unstrained crystal's, and the bare levels the strained film's.", "bare_work_function_eV": 4.72}, "fit": "4 cells of Ag₂F(01-11) on 2 of AgGaSe₂(101), with [2-1-10] along [010], in 74.7 Å² and 140 atoms; the film is strained by +0.7% and −0.4% in the plane and +0.2% along its normal", "values": {"electron_barrier_eV": 0.37, "hole_barrier_eV": 1.02, "work_of_separation_J_per_m2": 0.99, "shortest_distance_across_A": 1.86, "interface_dipole_eV": -0.25}, "standard_errors": {}, "definitions": {"electron_barrier_eV": "The substrate's conduction edge less the Fermi level.", "hole_barrier_eV": "The Fermi level less the substrate's valence edge.", "work_of_separation_J_per_m2": "The energy to part the interface into two relaxed slabs, with the film still strained.", "shortest_distance_across_A": "The shortest distance between an atom of the substrate and one of the film.", "interface_dipole_eV": "How far joining raises the film's levels against the substrate's, from where a common vacuum level puts them."}, "search": ["the learned potential PET-MAD, with D3's dispersion, relaxed 32 placings of 2 pairs of endings, and has a work of separation of 1.03 J/m² for this one", "AgGaSe₂ ends, before relaxing and in one cell of its face, in Se, Ga at 0.5 Å, Se at 1.2 Å, Ga at 1.8 Å", "Ag₂F ends, before relaxing and in one cell of its face, in Ag₂F, Ag₂F at 2.4 Å"], "other_endings": ["in the same DFT with AgGaSe₂ ending in Ag, Se at 0.7 Å, Ag at 1.3 Å, Se at 2.1 Å, which ranks 0.20 J/m² behind: electron barrier 0.22 eV, hole barrier 1.17 eV, dipole +0.11 eV and work of separation 0.79 J/m², with a bare ionisation energy of 5.78 eV for AgGaSe₂ and F–Ag nearest across (its joined cell's furthest atom, of Ag, moved 1.37 Å; less sure, for charge in r²SCAN's own bands and a rearranged joined cell)"], "bonding": "shortest distance across 1.86 Å (F–Ga, the film's atom first); contacts within 1.17 times their covalent radii and 0.7 Å of both atoms' shortest: F–Ga 2.7 per nm² at 1.86 Å, Ag–Se 6.7 per nm² at 2.59–2.95 Å", "structure": {"cell_A": [[5.982, 0.0, 0.0], [0.0, 12.482, 0.0], [0.0, 0.0, 50.4]], "symbols": "Ag Se Ag Se Ga Se Ga Se Ag Se Ag Se Ga Se Ga Se Ag Se Ag Se Ga Se Ga Se Ag Se Ag Se Ga Se Ga Se Ag Se Ag Se Ga Se Ga Se Ag Se Ag Se Ga Se Ga Se Ag Se Ag Se Ga Se Ga Se Ag Se Ag Se Ga Se Ga Se Ag Se Ag Se Ga Se Ga Se Ag Se Ag Se Ga Se Ga Se Ag F Ag Ag F Ag Ag F Ag Ag F Ag Ag F Ag Ag F Ag Ag F Ag Ag F Ag Ag F Ag Ag F Ag Ag F Ag Ag F Ag Ag F Ag Ag F Ag Ag F Ag Ag F Ag Ag F Ag Ag F Ag Ag F Ag Ag F Ag", "substrate_atoms": 80, "positions_from_the_learned_potential_A": [[2.8, 4.95, 7.44], [3.88, 0.16, 6.9], [5.67, 1.47, 8.23], [4.62, 3.88, 8.72], [0.08, 5.86, 9.06], [1.71, 1.49, 9.83], [3.0, 3.44, 10.47], [1.49, 5.26, 10.96], [5.98, 1.02, 11.78], [4.3, 2.93, 12.44], [5.98, 4.85, 13.09], [1.5, 0.62, 13.91], [2.99, 2.45, 14.4], [1.68, 4.37, 15.06], [5.98, 0.05, 15.72], [4.49, 1.88, 16.21], [5.98, 3.88, 17.03], [4.3, 5.8, 17.69], [2.99, 1.48, 18.34], [1.5, 3.49, 19.16], [2.99, 5.32, 19.65], [4.67, 0.99, 20.31], [5.98, 2.91, 20.97], [4.49, 4.74, 21.46], [2.99, 0.51, 22.28], [1.31, 2.43, 22.94], [2.99, 4.34, 23.59], [4.49, 0.11, 24.41], [5.98, 1.94, 24.9], [4.67, 3.86, 25.56], [5.98, 5.78, 26.22], [1.5, 1.37, 26.71], [2.98, 3.41, 27.56], [1.28, 5.33, 28.2], [0.23, 0.74, 28.91], [4.62, 2.79, 29.56], [5.92, 4.75, 30.12], [1.64, 0.29, 31.07], [2.94, 2.31, 31.19], [1.81, 4.38, 31.61], [5.79, 11.19, 7.44], [0.89, 6.4, 6.9], [2.68, 7.71, 8.23], [1.63, 10.12, 8.72], [3.07, 12.1, 9.06], [4.7, 7.73, 9.83], [0.01, 9.68, 10.47], [4.48, 11.5, 10.96], [2.99, 7.26, 11.78], [1.31, 9.18, 12.44], [2.99, 11.09, 13.09], [4.49, 6.86, 13.91], [5.98, 8.69, 14.4], [4.67, 10.61, 15.06], [2.99, 6.29, 15.72], [1.5, 8.12, 16.21], [2.99, 10.12, 17.03], [1.31, 12.04, 17.69], [5.98, 7.72, 18.34], [4.49, 9.73, 19.16], [5.98, 11.56, 19.65], [1.68, 7.23, 20.31], [2.99, 9.15, 20.97], [1.5, 10.98, 21.46], [5.98, 6.75, 22.28], [4.3, 8.67, 22.94], [5.98, 10.59, 23.59], [1.5, 6.35, 24.41], [2.99, 8.18, 24.9], [1.68, 10.1, 25.56], [2.99, 12.02, 26.22], [4.49, 7.61, 26.71], [5.93, 9.66, 27.51], [4.27, 11.57, 28.2], [3.23, 7.0, 28.95], [1.6, 9.06, 29.49], [2.94, 10.96, 30.11], [4.68, 6.58, 31.12], [0.08, 8.55, 31.25], [4.69, 10.5, 31.75], [1.7, 7.76, 43.34], [0.21, 5.83, 43.5], [1.69, 3.92, 43.27], [0.2, 6.8, 41.04], [1.7, 4.91, 40.95], [0.2, 2.95, 40.92], [1.7, 5.77, 38.69], [0.2, 3.83, 38.63], [1.7, 1.89, 38.57], [0.18, 4.78, 36.39], [1.78, 2.78, 36.19], [1.71, 7.09, 36.18], [1.64, 3.84, 34.13], [3.68, 2.02, 32.88], [0.16, 6.23, 33.92], [0.2, 1.52, 43.34], [4.69, 12.07, 43.5], [0.2, 10.17, 43.27], [4.69, 0.56, 41.04], [0.21, 11.15, 40.95], [4.68, 9.19, 40.92], [0.2, 12.02, 38.69], [4.69, 10.07, 38.63], [0.2, 8.13, 38.57], [4.67, 10.99, 36.38], [0.22, 8.96, 36.26], [0.22, 0.86, 36.22], [0.18, 10.09, 34.16], [1.18, 8.26, 32.73], [4.69, 12.48, 33.93], [4.69, 7.76, 43.34], [3.2, 5.83, 43.5], [4.68, 3.92, 43.27], [3.19, 6.8, 41.04], [4.69, 4.91, 40.95], [3.19, 2.95, 40.92], [4.69, 5.77, 38.69], [3.19, 3.83, 38.63], [4.69, 1.89, 38.57], [3.22, 4.75, 36.35], [4.7, 2.73, 36.27], [4.65, 7.13, 36.23], [4.75, 3.81, 34.08], [0.29, 1.86, 33.87], [3.19, 6.15, 33.84], [3.19, 1.52, 43.34], [1.7, 12.07, 43.5], [3.19, 10.17, 43.27], [1.7, 0.56, 41.04], [3.2, 11.15, 40.95], [1.69, 9.19, 40.92], [3.19, 12.02, 38.69], [1.7, 10.07, 38.63], [3.19, 8.13, 38.57], [1.71, 11.0, 36.33], [3.13, 9.04, 36.22], [3.19, 0.86, 36.2], [3.15, 10.08, 33.97], [4.57, 8.13, 33.92], [1.7, 12.43, 33.85]], "relaxed_positions_A": [[2.8, 4.95, 7.44], [3.88, 0.16, 6.9], [5.67, 1.47, 8.23], [4.62, 3.88, 8.72], [0.08, 5.86, 9.06], [1.71, 1.49, 9.83], [3.0, 3.44, 10.47], [1.49, 5.26, 10.96], [5.98, 1.02, 11.78], [4.3, 2.93, 12.44], [5.98, 4.85, 13.09], [1.5, 0.62, 13.91], [2.99, 2.45, 14.4], [1.68, 4.37, 15.06], [5.98, 0.05, 15.72], [4.49, 1.88, 16.21], [5.98, 3.88, 17.03], [4.3, 5.8, 17.69], [2.99, 1.48, 18.34], [1.5, 3.49, 19.16], [2.99, 5.32, 19.65], [4.67, 0.99, 20.31], [5.98, 2.91, 20.97], [4.49, 4.74, 21.46], [2.99, 0.51, 22.28], [1.31, 2.43, 22.94], [2.99, 4.34, 23.59], [4.49, 0.11, 24.41], [5.98, 1.94, 24.9], [4.67, 3.86, 25.56], [5.98, 5.78, 26.22], [1.5, 1.37, 26.71], [2.98, 3.42, 27.57], [1.28, 5.33, 28.19], [0.22, 0.74, 28.91], [4.62, 2.79, 29.55], [5.93, 4.74, 30.13], [1.64, 0.29, 31.06], [2.95, 2.3, 31.18], [1.82, 4.36, 31.6], [5.79, 11.19, 7.44], [0.89, 6.4, 6.9], [2.68, 7.71, 8.23], [1.63, 10.12, 8.72], [3.07, 12.1, 9.06], [4.7, 7.73, 9.83], [0.01, 9.68, 10.47], [4.48, 11.5, 10.96], [2.99, 7.26, 11.78], [1.31, 9.18, 12.44], [2.99, 11.09, 13.09], [4.49, 6.86, 13.91], [5.98, 8.69, 14.4], [4.67, 10.61, 15.06], [2.99, 6.29, 15.72], [1.5, 8.12, 16.21], [2.99, 10.12, 17.03], [1.31, 12.04, 17.69], [5.98, 7.72, 18.34], [4.49, 9.73, 19.16], [5.98, 11.56, 19.65], [1.68, 7.23, 20.31], [2.99, 9.15, 20.97], [1.5, 10.98, 21.46], [5.98, 6.75, 22.28], [4.3, 8.67, 22.94], [5.98, 10.59, 23.59], [1.5, 6.35, 24.41], [2.99, 8.18, 24.9], [1.68, 10.1, 25.56], [2.99, 12.02, 26.22], [4.49, 7.61, 26.71], [5.95, 9.66, 27.53], [4.27, 11.56, 28.19], [3.23, 7.01, 28.95], [1.6, 9.06, 29.52], [2.95, 10.96, 30.13], [4.66, 6.56, 31.12], [0.04, 8.54, 31.26], [4.71, 10.53, 31.74], [1.7, 7.74, 43.36], [0.21, 5.81, 43.52], [1.69, 3.9, 43.29], [0.2, 6.78, 41.06], [1.7, 4.89, 40.97], [0.2, 2.93, 40.94], [1.7, 5.75, 38.71], [0.2, 3.81, 38.65], [1.7, 1.87, 38.59], [0.19, 4.78, 36.39], [1.76, 2.75, 36.26], [1.72, 7.09, 36.22], [1.66, 3.87, 34.15], [3.72, 2.02, 32.85], [0.18, 6.25, 33.96], [0.2, 1.49, 43.36], [4.69, 12.05, 43.52], [0.2, 10.14, 43.29], [4.69, 0.54, 41.06], [0.21, 11.13, 40.97], [4.68, 9.17, 40.94], [0.2, 11.99, 38.71], [4.69, 10.05, 38.65], [0.2, 8.11, 38.59], [4.68, 10.98, 36.38], [0.21, 8.98, 36.3], [0.2, 0.85, 36.24], [0.21, 10.07, 34.16], [1.15, 8.23, 32.73], [4.67, 12.47, 33.97], [4.69, 7.74, 43.36], [3.2, 5.81, 43.52], [4.68, 3.9, 43.29], [3.2, 6.78, 41.06], [4.7, 4.89, 40.97], [3.19, 2.93, 40.94], [4.69, 5.75, 38.71], [3.19, 3.81, 38.65], [4.69, 1.87, 38.59], [3.21, 4.76, 36.36], [4.68, 2.77, 36.3], [4.66, 7.12, 36.26], [4.75, 3.81, 34.08], [0.32, 1.89, 33.91], [3.23, 6.17, 33.89], [3.19, 1.49, 43.36], [1.7, 12.05, 43.52], [3.19, 10.14, 43.29], [1.7, 0.54, 41.06], [3.2, 11.13, 40.97], [1.69, 9.17, 40.94], [3.19, 11.99, 38.71], [1.7, 10.05, 38.65], [3.19, 8.11, 38.59], [1.71, 11.01, 36.33], [3.15, 9.04, 36.28], [3.21, 0.85, 36.24], [3.13, 10.08, 33.97], [4.56, 8.17, 33.93], [1.69, 12.44, 33.86]], "largest_force_eV_per_A": 0.009}, "notes_on_the_results": {"warnings": ["The joined cell has rearranged, moving an atom of F in Ag₂F by 1.4 Å, and another search could end elsewhere."]}, "run_times": ["structure search with the learned potential PET-MAD and D3 (140 atoms): 328 s on 16 vCPUs (AMD EPYC).", "r²SCAN+rVV10 potentials and edges of a bulk crystal in our DFT code (8 atoms): 7 s on 16 vCPUs (Intel Xeon).", "HSE06 band edges of a bulk crystal in our DFT code (8 atoms): 15 s on 16 vCPUs (AMD EPYC).", "r²SCAN+rVV10 relaxation of a slab in our DFT code, 5 runs (60 to 140 atoms): 122 to 774 s each on 16 vCPUs (Intel Xeon).", "r²SCAN+rVV10 single point of a slab in our DFT code, 2 runs (140 atoms): 281 to 300 s each on 60 vCPUs (AMD EPYC, Intel Xeon).", "r²SCAN+rVV10 single point of a slab in our DFT code, 3 runs (60 to 80 atoms): 111 to 351 s each on 16 vCPUs (Intel Xeon)."]}